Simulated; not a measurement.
{"material": "I4/mmm Sr₄P₂O(001) on Fd-3m Ge(111)", "family": "junctions of semiconductors and insulators", "design": {"substrate": "Ge", "film": "Sr4P2O", "fit": 1}, "method": "One abrupt interface between two stoichiometric slabs in vacuum, at 0 K, with the film strained to the substrate. Indices are on the axes of each space group's standard setting. Each crystal was relaxed beforehand in r²SCAN+rVV10 in VASP. The learned potential PET-MAD ranked its faces and endings, and with D3 chose the arrangement, and but for magnetic metals and some other magnets set the film's thinning and inner displacements and each slab's far face, which DFT holds as they are. r²SCAN+rVV10 in our DFT code (PAW, 480 eV, dipole correction) relaxed up to 6 Å on each side of the interface, and the same atoms of each slab alone, for up to three pairs of endings. The values are those of the pair with the highest work of separation less the cost of its two cuts, which is the potential's less what the bare slabs gain in DFT. Band edges are those of the unstrained bulk crystals in HSE06, plus any spin–orbit shift from r²SCAN in VASP, lined up by the atoms' potentials in each slab's middle, and followed to the interface along any field there.", "check_against_measurements": {"summary": "The valence offsets were compared with published measurements on 103 pairs, whatever face was measured, and the conduction offsets on 40, many of them derived from measured gaps. They were 0.91 and 0.93 eV off (root mean square). Half of the valence offsets were within 0.38 eV, but 19 missed by over 1 eV, and the worst by 3.9 eV. Sorted afterwards, those with a face that is said to be made neutral by a partly filled plane, or with a warning of a field, did no better than predicting no change, and those with a gap of over 6 eV were about 1.2 eV off. The work and the dipole are unchecked. About a fifth of the library was added after this comparison: most of its magnets, ordered alloys and semimetals, every crystal of over 24 atoms, and those with Pr, Nd or a noble gas.", "properties": {"valence offset": {"bar": "missed, with a mean error in a change of 0.92 eV, against a bar of 0.35 and 1.76 for predicting no change", "least_change_taken_as_resolved": "0.95 eV"}, "conduction offset": {"bar": "missed, with a mean error in a change of 0.70 eV, against a bar of 0.35 and 1.42 for predicting no change", "least_change_taken_as_resolved": "0.95 eV"}}}, "known_limit": "Our DFT code often warns that a k-mesh, which is shifted off Γ, lacks the crystal's symmetry. For 107 bulk crystals with that warning, the HSE06 gaps were within 0.1 eV of VASP's. Its effect on the slabs is untested.", "warnings": ["Nothing tests how far the two crystals would react in time, or whether this interface could be grown. Other faces, endings or oxygen contents can give very different values."], "caution": "Some of these results are doubtful; see the notes after them.", "substrate": {"formula": "Ge", "space_group": "Fd-3m", "lattice_lengths_A": [5.658, 5.658, 5.658], "face": "(111)", "cells_in_the_ending": 1, "outer_planes_before_relaxing": "Ge, Ge at 0.8 Å", "hse06_gap_eV": 0.67, "r2scan_rvv10_gap_without_spin_orbit_coupling_eV": 0.44, "spin_orbit_coupling_included": true, "bare_ionisation_energy_eV": 4.67, "bare_electron_affinity_eV": 4.0}, "film": {"formula": "Sr4P2O", "space_group": "I4/mmm", "lattice_lengths_A": [4.796, 4.796, 15.947], "face": "(001)", "cells_in_the_ending": 1, "outer_planes_before_relaxing": "Sr, P at 0.6 Å, Sr₂O at 2.8 Å", "on_the_relaxed_bare_face": "each element's outermost atom lies at a depth of 0.0 Å for Sr, 0.6 Å for P and 2.6 Å for O", "note": "The lattice lengths are the unstrained crystal's, and the bare levels the strained film's.", "hse06_gap_eV": 1.91, "r2scan_rvv10_gap_without_spin_orbit_coupling_eV": 1.52, "spin_orbit_coupling_included": true, "bare_ionisation_energy_eV": 3.78, "bare_electron_affinity_eV": 1.87}, "fit": "3 cells of Sr₄P₂O(001) on 5 of Ge(111), with [1-10] along [1-21], in 69.3 Å² and 138 atoms; the film is strained by +2.2% and −1.7% in the plane and +0.0% along its normal", "values": {"valence_offset_eV": -1.3, "conduction_offset_eV": -0.07, "work_of_separation_J_per_m2": 1.11, "shortest_distance_across_A": 2.5, "interface_dipole_eV": -2.2, "alignment": "between types I and II, as the two conduction edges are nearly level"}, "standard_errors": {}, "definitions": {"valence_offset_eV": "The film's valence edge less the substrate's.", "conduction_offset_eV": "The film's conduction edge less the substrate's.", "work_of_separation_J_per_m2": "The energy to part the interface into two relaxed slabs, with the film still strained.", "shortest_distance_across_A": "The shortest distance between an atom of the substrate and one of the film.", "interface_dipole_eV": "How far joining raises the film's levels against the substrate's, from where a common vacuum level puts them."}, "search": ["the learned potential PET-MAD, with D3's dispersion, relaxed 32 placings, and has a work of separation of 1.14 J/m² for this one", "Ge ends, before relaxing and in one cell of its face, in Ge, Ge at 0.8 Å", "Sr₄P₂O ends, before relaxing and in one cell of its face, in Sr, P at 0.6 Å, Sr₂O at 2.8 Å", "the far face of Ge, away from the interface, is capped with hydrogen, which the count of atoms includes"], "other_endings": [], "bonding": "shortest distance across 2.50 Å (P–Ge, the film's atom first); contacts within 1.17 times their covalent radii and 0.7 Å of both atoms' shortest: P–Ge 2.9 per nm² at 2.50–2.51 Å, Sr–Ge 13.0 per nm² at 2.91–3.54 Å", "structure": {"cell_A": [[0.0, 6.93, 0.0], [-10.002, -3.465, 0.0], [0.0, 0.0, 60.48]], "symbols": "Ge Ge Ge Ge Ge Ge Ge Ge Ge Ge Ge Ge Ge Ge H Ge Ge Ge Ge Ge Ge Ge Ge Ge Ge Ge Ge Ge Ge H Ge Ge Ge Ge Ge Ge Ge Ge Ge Ge Ge Ge Ge Ge H Ge Ge Ge Ge Ge Ge Ge Ge Ge Ge Ge Ge Ge Ge H Ge Ge Ge Ge Ge Ge Ge Ge Ge Ge Ge Ge Ge Ge H Sr P Sr Sr O P Sr Sr P Sr Sr O P Sr Sr P Sr Sr O P Sr Sr P Sr Sr O P Sr Sr P Sr Sr O P Sr Sr P Sr Sr O P Sr Sr P Sr Sr O P Sr Sr P Sr Sr O P Sr Sr P Sr Sr O P Sr", "substrate_atoms": 75, "positions_from_the_learned_potential_A": [[-5.99, 1.16, 8.91], [-7.99, 2.31, 9.68], [-7.99, 2.31, 12.13], [-7.99, 0.0, 12.95], [-8.0, -0.0, 15.4], [-6.0, 1.15, 16.22], [-6.0, 1.15, 18.67], [-8.0, 2.31, 19.48], [-8.0, 2.31, 21.93], [-8.0, -0.0, 22.75], [-7.98, 0.01, 25.19], [-5.98, 1.11, 26.15], [-6.04, 1.1, 28.66], [-8.13, 2.4, 29.31], [-5.99, 1.16, 7.36], [-1.99, 1.16, 8.91], [-3.99, 2.31, 9.68], [-3.99, 2.31, 12.13], [-3.99, 0.0, 12.95], [-4.0, -0.0, 15.4], [-2.0, 1.15, 16.22], [-2.0, 1.15, 18.67], [-4.0, 2.31, 19.48], [-4.0, 2.31, 21.93], [-4.0, -0.0, 22.75], [-4.01, -0.05, 25.23], [-2.03, 1.17, 25.98], [-1.92, 1.19, 28.4], [-3.9, 2.12, 29.58], [-1.99, 1.16, 7.36], [-3.99, 4.62, 8.91], [-5.99, -1.15, 9.68], [-5.99, -1.15, 12.13], [-5.99, 3.47, 12.95], [-6.0, 3.46, 15.4], [-4.0, 4.62, 16.22], [-4.0, 4.62, 18.67], [-6.0, -1.15, 19.48], [-6.0, -1.15, 21.93], [-6.0, 3.46, 22.75], [-6.0, 3.41, 25.23], [-4.03, 4.57, 26.14], [-3.98, 4.57, 28.66], [-6.13, -1.35, 29.58], [-3.99, 4.62, 7.36], [-7.99, -2.31, 8.91], [-9.99, -1.15, 9.68], [-9.99, -1.15, 12.13], [-10.0, 3.47, 12.95], [0.0, 0.0, 15.4], [-8.0, -2.31, 16.22], [-8.0, -2.31, 18.67], [-10.0, -1.15, 19.48], [-10.0, -1.15, 21.93], [0.0, 0.0, 22.75], [-0.0, 0.04, 25.17], [-7.98, -2.3, 25.98], [-8.1, -2.27, 28.4], [-0.01, 2.55, 29.26], [-7.99, -2.31, 7.36], [-9.99, 1.16, 8.91], [-1.99, 5.78, 9.68], [-1.99, 5.78, 12.13], [-1.99, 3.47, 12.95], [-2.0, 3.46, 15.4], [-0.0, 4.62, 16.22], [-0.0, 4.62, 18.67], [-2.0, 5.77, 19.48], [-2.0, 5.77, 21.93], [-2.0, 3.46, 22.75], [-2.03, 3.48, 25.19], [-0.01, 4.65, 25.89], [-0.01, 4.74, 28.28], [-1.9, 5.86, 29.31], [-9.99, 1.16, 7.36], [-0.01, 1.32, 53.12], [-0.0, 4.77, 52.55], [-1.67, 3.04, 50.42], [-8.34, -0.42, 50.41], [-0.0, 1.31, 50.52], [-0.01, 4.77, 48.22], [-0.01, 1.31, 47.58], [-0.0, 4.77, 45.19], [-0.0, 1.31, 44.55], [-8.34, -0.42, 42.4], [-1.67, 3.04, 42.4], [-0.0, 4.78, 42.4], [-0.01, 1.31, 40.25], [-0.01, 4.77, 39.6], [-0.0, 1.31, 37.21], [-0.0, 4.77, 36.57], [-1.66, 2.98, 34.35], [-8.35, -0.47, 34.34], [-0.0, 1.27, 34.62], [-0.01, 4.77, 32.58], [-0.01, 0.54, 31.38], [-6.68, 1.32, 53.12], [-6.67, -2.16, 52.55], [-8.34, 3.04, 50.42], [-5.0, 3.04, 50.41], [-6.67, 1.31, 50.52], [-6.67, -2.16, 48.22], [-6.67, 1.31, 47.58], [-6.67, -2.16, 45.19], [-6.67, 1.31, 44.55], [-5.01, 3.04, 42.4], [-8.34, 3.04, 42.4], [-6.67, -2.15, 42.4], [-6.67, 1.31, 40.25], [-6.67, -2.16, 39.6], [-6.67, 1.31, 37.21], [-6.67, -2.16, 36.57], [-8.39, 2.97, 34.56], [-5.06, 3.14, 34.38], [-6.66, 1.33, 34.44], [-6.48, -1.87, 32.01], [-6.78, 1.27, 31.73], [-3.34, 4.78, 53.12], [-3.33, 1.3, 52.55], [-5.01, -0.42, 50.42], [-1.67, -0.42, 50.41], [-3.34, 4.77, 50.52], [-3.34, 1.31, 48.22], [-3.34, 4.77, 47.58], [-3.34, 1.31, 45.19], [-3.34, 4.77, 44.55], [-1.67, -0.42, 42.4], [-5.0, -0.42, 42.4], [-3.34, 1.31, 42.4], [-3.34, 4.77, 40.25], [-3.34, 1.31, 39.6], [-3.34, 4.77, 37.21], [-3.34, 1.31, 36.57], [-4.95, -0.33, 34.39], [-1.61, -0.5, 34.56], [-3.35, 4.79, 34.43], [-3.53, 1.59, 32.01], [-3.22, 4.73, 31.73]], "relaxed_positions_A": [[-5.99, 1.16, 8.91], [-7.99, 2.31, 9.68], [-7.99, 2.31, 12.13], [-7.99, 0.0, 12.95], [-8.0, 0.0, 15.4], [-6.0, 1.15, 16.22], [-6.0, 1.15, 18.67], [-8.0, 2.31, 19.48], [-8.0, 2.31, 21.93], [-8.0, 0.0, 22.75], [-7.98, -0.0, 25.19], [-5.98, 1.11, 26.12], [-6.03, 1.11, 28.64], [-8.1, 2.39, 29.26], [-5.99, 1.16, 7.36], [-1.99, 1.16, 8.91], [-3.99, 2.31, 9.68], [-3.99, 2.31, 12.13], [-3.99, 0.0, 12.95], [-4.0, 0.0, 15.4], [-2.0, 1.15, 16.22], [-2.0, 1.15, 18.67], [-4.0, 2.31, 19.48], [-4.0, 2.31, 21.93], [-4.0, 0.0, 22.75], [-4.01, -0.05, 25.23], [-2.02, 1.16, 25.98], [-1.94, 1.2, 28.41], [-3.89, 2.13, 29.58], [-1.99, 1.16, 7.36], [-3.99, 4.62, 8.91], [-5.99, -1.15, 9.68], [-5.99, -1.15, 12.13], [-5.99, 3.47, 12.95], [-6.0, 3.46, 15.4], [-4.0, 4.62, 16.22], [-4.0, 4.62, 18.67], [-6.0, -1.15, 19.48], [-6.0, -1.15, 21.93], [-6.0, 3.46, 22.75], [-6.0, 3.42, 25.23], [-4.03, 4.57, 26.12], [-3.98, 4.58, 28.64], [-6.11, -1.34, 29.58], [-3.99, 4.62, 7.36], [-7.99, -2.31, 8.91], [-9.99, -1.15, 9.68], [-9.99, -1.15, 12.13], [-10.0, 3.47, 12.95], [0.0, 0.0, 15.4], [-8.0, -2.31, 16.22], [-8.0, -2.31, 18.67], [-10.0, -1.15, 19.48], [-10.0, -1.15, 21.93], [0.0, 0.0, 22.75], [-0.0, 0.03, 25.18], [-7.98, -2.3, 25.98], [-8.07, -2.27, 28.41], [-0.0, 2.55, 29.21], [-7.99, -2.31, 7.36], [-9.99, 1.16, 8.91], [-1.99, 5.78, 9.68], [-1.99, 5.78, 12.13], [-1.99, 3.47, 12.95], [-2.0, 3.46, 15.4], [0.0, 4.62, 16.22], [0.0, 4.62, 18.67], [-2.0, 5.77, 19.48], [-2.0, 5.77, 21.93], [-2.0, 3.46, 22.75], [-2.03, 3.47, 25.19], [-0.0, 4.62, 25.88], [-0.0, 4.74, 28.27], [-1.9, 5.86, 29.26], [-9.99, 1.16, 7.36], [-0.0, 1.35, 53.08], [0.0, 4.8, 52.52], [-1.67, 3.07, 50.38], [-8.33, -0.39, 50.38], [0.0, 1.34, 50.49], [-0.0, 4.8, 48.19], [-0.0, 1.34, 47.54], [-0.0, 4.8, 45.15], [0.0, 1.34, 44.51], [-8.34, -0.39, 42.36], [-1.67, 3.07, 42.36], [-0.0, 4.81, 42.36], [-0.0, 1.34, 40.21], [-0.0, 4.8, 39.57], [-0.0, 1.34, 37.18], [0.0, 4.8, 36.54], [-1.66, 3.01, 34.32], [-8.35, -0.46, 34.32], [-0.0, 1.31, 34.65], [-0.0, 4.81, 32.57], [-0.0, 0.51, 31.29], [-6.67, 1.35, 53.08], [-6.67, -2.13, 52.52], [-8.34, 3.07, 50.38], [-5.0, 3.07, 50.38], [-6.67, 1.34, 50.49], [-6.67, -2.13, 48.19], [-6.67, 1.34, 47.54], [-6.67, -2.13, 45.15], [-6.67, 1.34, 44.51], [-5.0, 3.07, 42.36], [-8.34, 3.07, 42.36], [-6.67, -2.12, 42.36], [-6.67, 1.34, 40.21], [-6.67, -2.13, 39.57], [-6.67, 1.34, 37.18], [-6.67, -2.13, 36.54], [-8.39, 3.0, 34.54], [-5.05, 3.16, 34.38], [-6.66, 1.35, 34.45], [-6.47, -1.86, 32.0], [-6.77, 1.29, 31.71], [-3.34, 4.81, 53.08], [-3.33, 1.33, 52.52], [-5.0, -0.39, 50.38], [-1.67, -0.39, 50.38], [-3.33, 4.8, 50.49], [-3.34, 1.34, 48.19], [-3.34, 4.8, 47.54], [-3.34, 1.34, 45.15], [-3.33, 4.8, 44.51], [-1.67, -0.39, 42.36], [-5.0, -0.39, 42.36], [-3.34, 1.34, 42.36], [-3.34, 4.8, 40.21], [-3.34, 1.34, 39.57], [-3.34, 4.8, 37.18], [-3.33, 1.34, 36.54], [-4.95, -0.31, 34.37], [-1.61, -0.46, 34.54], [-3.34, 4.81, 34.45], [-3.53, 1.6, 32.0], [-3.23, 4.75, 31.71]], "largest_force_eV_per_A": 0.019}, "notes_on_the_results": {"warnings": ["Alone, the slab of Ge has states deep in its gap, as a face that isn't fully reconstructed does. Its bare levels, the dipole and the work may therefore be far from a real surface's, and so may the line-up where the crystals hardly bond.", "The joined cell has next to no gap in r²SCAN, so the offsets depend on how the states there are filled."]}, "run_times": ["structure search with the learned potential PET-MAD and D3 (138 atoms): 194 s on 16 vCPUs (AMD EPYC).", "r²SCAN+rVV10 potentials and edges of a bulk crystal in our DFT code, 2 runs (2 to 7 atoms): 3 to 6 s each on 16 vCPUs (AMD EPYC).", "HSE06 band edges of a bulk crystal in our DFT code, 2 runs (2 to 7 atoms): 4 to 9 s each on 16 vCPUs (AMD EPYC).", "r²SCAN+rVV10 relaxation of a slab in our DFT code, 3 runs (63 to 138 atoms): 66 to 524 s each on 16 vCPUs (AMD EPYC).", "r²SCAN+rVV10 single point of a slab in our DFT code, 3 runs (63 to 138 atoms): 39 to 296 s each on 16 vCPUs (AMD EPYC)."]}